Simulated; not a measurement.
{"material": "P2₁/m Nb₂Se₃(10-1) on Pnna GeAsSe(001)", "family": "metals on semiconductors and insulators", "design": {"substrate": "GeAsSe", "film": "Nb2Se3", "fit": 1}, "method": "One abrupt interface between two stoichiometric slabs in vacuum, at 0 K, with the film strained to the substrate. Indices are on the axes of each space group's standard setting. Each crystal was relaxed beforehand in r²SCAN+rVV10 in VASP. The learned potential PET-MAD ranked its faces and endings, and with D3 chose the arrangement, and but for magnetic metals and some other magnets set the film's thinning and inner displacements and each slab's far face, which DFT holds as they are. r²SCAN+rVV10 in our DFT code (PAW, 480 eV, dipole correction) relaxed up to 6 Å on each side of the interface, and the same atoms of each slab alone, for up to three pairs of endings. The values are those of the pair with the highest work of separation less the cost of its two cuts, which is the potential's less what the bare slabs gain in DFT. Band edges are those of the unstrained bulk crystals in HSE06, plus any spin–orbit shift from r²SCAN in VASP, lined up by the atoms' potentials in each slab's middle, and followed to the interface along any field there.", "check_against_measurements": {"summary": "The barriers were compared with published measurements on 249 pairs, whatever face was measured and with a pair's two barriers related by its measured gap, and were 0.45 eV off for electrons and 0.53 for holes (root mean square), with the largest misses on wide gaps. Their differences between two substrates under one metal beat predicting none, though for electrons only narrowly without the gaps of over 5 eV, but those between two metals on one substrate didn't: they were 0.44 eV off against 0.38, though 70% of those measured at 0.2 eV or more had the right sign. The works were compared with those of 62 pairs, mostly from liquid drops on ceramics or glass and then raised by 28% (the median by which the solid metals' calculated surface energies exceed their liquids' measured surface tensions), and were 0.76 J/m² too high on average, most of all on nitrides, SiC and diamond, and their differences were worse than predicting none (1.04 against 0.54 J/m²). The dipole is unchecked. Where two metals' barriers were calculated to differ by 0.65 eV or more, the measured difference was typically a third of that, so a ranking of metals is the calculation's, and may not hold in real contacts. The 25 electron barriers that were calculated at 0.6 eV or less, with 1.5 eV or more for holes, were 0.5 eV too low on average. About a fifth of the library was added after this comparison: most of its magnets, ordered alloys and semimetals, every crystal of over 24 atoms, and those with Pr, Nd or a noble gas. Eleven electron barriers with those metals, seven of them Cr's, were then 0.77 eV off, or 0.43 without Cr on BN, which was 2.2 eV too low. Three more were stopped unfinished.", "properties": {"electron barrier": {"bar": "missed, with an error in a change of substrate of 0.63 eV, against a bar of 0.40 and 1.31 for predicting no change", "least_change_taken_as_resolved": "0.65 eV"}, "hole barrier": {"bar": "missed, with an error in a change of substrate of 0.80 eV, against a bar of 0.40 and 1.71 for predicting no change", "least_change_taken_as_resolved": "0.8 eV"}}, "failed": {"a barrier's change between two metals on one substrate": "an error of 0.44 eV, against a bar of 0.40 and 0.38 for predicting no change", "work of separation": "an error in a change of 1.04 J/m², against a bar of 0.45 and 0.54 for predicting no change"}}, "known_limit": "Against measurements of liquid metals on crystals with a gap, this method's works of separation did worse than predicting no change. They are those of ideal, clean faces, and can be many times the measured ones, above all on diamond, SiC and nitrides.", "warnings": ["Nothing tests how far the two crystals would react in time, or whether this interface could be grown. Other faces, endings or oxygen contents can give very different values."], "substrate": {"formula": "GeAsSe", "space_group": "Pnna", "lattice_lengths_A": [5.091, 10.189, 11.843], "face": "(001)", "cells_in_the_ending": 1, "outer_planes_before_relaxing": "As₂Se₂, Ge₃ at 1.6 Å, Ge at 1.8 Å", "on_the_relaxed_bare_face": "each element's outermost atom lies at a depth of 0.0 Å for Se, 0.3 Å for As and 1.5 Å for Ge", "hse06_gap_eV": 2.28, "r2scan_rvv10_gap_without_spin_orbit_coupling_eV": 1.83, "spin_orbit_coupling_included": true, "bare_ionisation_energy_eV": 6.04, "bare_electron_affinity_eV": 3.76}, "film": {"formula": "Nb2Se3", "space_group": "P2_1/m", "lattice_lengths_A": [6.554, 3.453, 9.237], "face": "(10-1)", "cells_in_the_ending": 1, "outer_planes_before_relaxing": "Se₂, NbSe at 0.6 Å, Nb₂ at 1.8 Å, NbSe at 3.1 Å", "on_the_relaxed_bare_face": "each element's outermost atom lies at a depth of 0.0 Å for Se and 1.0 Å for Nb", "note": "The lattice lengths are the unstrained crystal's, and the bare levels the strained film's.", "bare_work_function_eV": 4.84}, "fit": "3 cells of Nb₂Se₃(10-1) on 2 of GeAsSe(001), with [101] along [100], in 103.7 Å² and 156 atoms; the film is strained by +2.2% and −1.6% in the plane and +0.1% along its normal", "values": {"electron_barrier_eV": 0.99, "hole_barrier_eV": 1.29, "work_of_separation_J_per_m2": 0.28, "shortest_distance_across_A": 3.4, "interface_dipole_eV": 0.09}, "standard_errors": {}, "definitions": {"electron_barrier_eV": "The substrate's conduction edge less the Fermi level.", "hole_barrier_eV": "The Fermi level less the substrate's valence edge.", "work_of_separation_J_per_m2": "The energy to part the interface into two relaxed slabs, with the film still strained.", "shortest_distance_across_A": "The shortest distance between an atom of the substrate and one of the film.", "interface_dipole_eV": "How far joining raises the film's levels against the substrate's, from where a common vacuum level puts them."}, "search": ["the learned potential PET-MAD, with D3's dispersion, relaxed 32 placings, and has a work of separation of 0.30 J/m² for this one", "GeAsSe ends, before relaxing and in one cell of its face, in As₂Se₂, Ge₃ at 1.6 Å, Ge at 1.8 Å", "Nb₂Se₃ ends, before relaxing and in one cell of its face, in Se₂, NbSe at 0.6 Å, Nb₂ at 1.8 Å, NbSe at 3.1 Å"], "other_endings": [], "bonding": "shortest distance across 3.40 Å (Se–Se, the film's atom first); contacts within 1.17 times their covalent radii and 0.7 Å of both atoms' shortest: none", "structure": {"cell_A": [[10.182, 0.0, 0.0], [0.0, 10.189, 0.0], [0.0, 0.0, 48.0]], "symbols": "Se Se As As Ge Ge Ge Ge As As Se Se Se Se As As Ge Ge Ge Ge As As Se Se Se Se As As Ge Ge Ge Ge As As Se Se Se Se As As Ge Ge Ge Ge As As Se Se Se Se As As Ge Ge Ge Ge As As Se Se Se Se As As Ge Ge Ge Ge As As Se Se Se Se As As Ge Ge Ge Ge As As Se Se Se Se As As Ge Ge Ge Ge As As Se Se Se Se Se Nb Nb Nb Nb Se Se Se Se Se Se Nb Nb Nb Nb Se Se Se Se Se Se Nb Nb Nb Nb Se Se Se Se Se Se Nb Nb Nb Nb Se Se Se Se Se Se Nb Nb Nb Nb Se Se Se Se Se Se Nb Nb Nb Nb Se Se Se", "substrate_atoms": 96, "positions_from_the_learned_potential_A": [[4.74, 1.58, 7.14], [2.9, 8.61, 7.14], [0.4, 5.96, 7.42], [2.15, 4.23, 7.42], [3.82, 10.19, 8.63], [1.52, 7.64, 8.82], [1.03, 2.56, 8.82], [3.82, 5.1, 9.02], [0.41, 9.31, 10.22], [2.15, 0.88, 10.22], [4.72, 3.49, 10.5], [2.92, 6.7, 10.5], [0.36, 6.69, 13.12], [2.18, 3.5, 13.12], [4.69, 0.87, 13.36], [2.95, 9.32, 13.36], [1.27, 5.09, 14.61], [3.6, 2.55, 14.78], [4.04, 7.64, 14.78], [1.27, 0.0, 14.96], [4.69, 4.22, 16.21], [2.95, 5.97, 16.21], [0.36, 8.6, 16.44], [2.18, 1.59, 16.44], [4.73, 1.59, 19.04], [2.91, 8.6, 19.04], [0.4, 5.97, 19.28], [2.15, 4.22, 19.28], [3.82, 0.0, 20.53], [1.5, 7.64, 20.7], [1.05, 2.55, 20.7], [3.82, 5.09, 20.88], [0.4, 9.32, 22.13], [2.15, 0.87, 22.13], [4.73, 3.5, 22.36], [2.91, 6.69, 22.36], [0.39, 6.69, 25.0], [2.15, 3.44, 25.08], [4.66, 0.87, 25.26], [2.92, 9.32, 25.28], [1.26, 5.1, 26.51], [3.6, 2.53, 26.73], [4.07, 7.62, 26.63], [1.28, 10.17, 26.93], [4.73, 4.25, 28.07], [2.96, 5.98, 28.07], [0.32, 8.59, 28.38], [2.24, 1.53, 28.45], [9.83, 1.58, 7.14], [7.99, 8.61, 7.14], [5.49, 5.96, 7.42], [7.24, 4.23, 7.42], [8.91, 10.19, 8.63], [6.61, 7.64, 8.82], [6.12, 2.56, 8.82], [8.91, 5.1, 9.02], [5.5, 9.31, 10.22], [7.24, 0.88, 10.22], [9.81, 3.49, 10.5], [8.02, 6.7, 10.5], [5.46, 6.69, 13.12], [7.27, 3.5, 13.12], [9.78, 0.87, 13.36], [8.04, 9.32, 13.36], [6.36, 5.09, 14.61], [8.69, 2.55, 14.78], [9.13, 7.64, 14.78], [6.36, 0.0, 14.96], [9.78, 4.22, 16.21], [8.04, 5.97, 16.21], [5.46, 8.6, 16.44], [7.27, 1.59, 16.44], [9.82, 1.59, 19.04], [8.0, 8.6, 19.04], [5.49, 5.97, 19.28], [7.24, 4.22, 19.28], [8.91, 0.0, 20.53], [6.59, 7.64, 20.7], [6.14, 2.55, 20.7], [8.91, 5.09, 20.88], [5.49, 9.32, 22.13], [7.24, 0.87, 22.13], [9.82, 3.5, 22.36], [8.0, 6.69, 22.36], [5.43, 6.66, 24.92], [7.3, 3.52, 24.95], [9.83, 0.91, 25.31], [8.09, 9.35, 25.23], [6.37, 5.1, 26.42], [8.67, 2.59, 26.67], [9.15, 7.64, 26.65], [6.37, 10.18, 26.79], [9.76, 4.25, 28.1], [8.0, 5.99, 28.05], [5.53, 8.54, 28.26], [7.18, 1.64, 28.27], [7.12, 1.06, 40.7], [3.77, 2.75, 40.86], [0.71, 1.06, 40.33], [9.02, 2.76, 39.88], [5.66, 2.75, 39.16], [3.2, 1.05, 39.0], [10.05, 1.05, 37.83], [8.13, 2.75, 37.56], [5.11, 1.05, 37.34], [1.92, 2.75, 37.2], [9.9, 1.05, 34.89], [6.7, 2.77, 34.8], [3.68, 1.07, 34.55], [1.75, 2.75, 34.29], [8.58, 2.85, 33.11], [6.08, 1.19, 32.93], [2.76, 1.06, 32.21], [0.9, 2.79, 31.81], [8.08, 1.0, 31.43], [4.67, 2.75, 31.36], [7.12, 4.45, 40.7], [3.77, 6.15, 40.86], [0.71, 4.45, 40.33], [9.02, 6.16, 39.88], [5.66, 6.15, 39.16], [3.2, 4.45, 39.0], [10.05, 4.45, 37.83], [8.13, 6.15, 37.56], [5.11, 4.45, 37.34], [1.92, 6.15, 37.2], [9.9, 4.46, 34.9], [6.69, 6.12, 34.7], [3.68, 4.44, 34.56], [1.78, 6.14, 34.27], [8.67, 6.27, 33.12], [6.08, 4.35, 32.93], [2.79, 4.48, 32.22], [0.93, 6.17, 31.76], [8.0, 4.5, 31.28], [4.7, 6.16, 31.36], [7.12, 7.85, 40.7], [3.77, 9.55, 40.86], [0.71, 7.85, 40.33], [9.02, 9.55, 39.88], [5.66, 9.55, 39.16], [3.2, 7.85, 39.0], [10.05, 7.85, 37.83], [8.13, 9.55, 37.56], [5.11, 7.85, 37.34], [1.92, 9.54, 37.2], [9.92, 7.83, 34.95], [6.69, 9.59, 34.7], [3.69, 7.85, 34.56], [1.77, 9.56, 34.29], [8.66, 9.31, 33.15], [6.14, 7.85, 32.94], [2.83, 7.85, 32.22], [0.92, 9.52, 31.8], [7.99, 7.84, 31.19], [4.7, 9.57, 31.43]], "relaxed_positions_A": [[4.74, 1.58, 7.14], [2.9, 8.61, 7.14], [0.4, 5.96, 7.42], [2.15, 4.23, 7.42], [3.82, 10.19, 8.63], [1.52, 7.64, 8.82], [1.03, 2.56, 8.82], [3.82, 5.1, 9.02], [0.41, 9.31, 10.22], [2.15, 0.88, 10.22], [4.72, 3.49, 10.5], [2.92, 6.7, 10.5], [0.36, 6.69, 13.12], [2.18, 3.5, 13.12], [4.69, 0.87, 13.36], [2.95, 9.32, 13.36], [1.27, 5.09, 14.61], [3.6, 2.55, 14.78], [4.04, 7.64, 14.78], [1.27, 0.0, 14.96], [4.69, 4.22, 16.21], [2.95, 5.97, 16.21], [0.36, 8.6, 16.44], [2.18, 1.59, 16.44], [4.73, 1.59, 19.04], [2.91, 8.6, 19.04], [0.4, 5.97, 19.28], [2.15, 4.22, 19.28], [3.82, 0.0, 20.53], [1.5, 7.64, 20.7], [1.05, 2.55, 20.7], [3.82, 5.09, 20.88], [0.4, 9.32, 22.13], [2.15, 0.87, 22.13], [4.73, 3.5, 22.36], [2.91, 6.69, 22.36], [0.39, 6.64, 24.98], [2.14, 3.36, 25.05], [4.64, 0.8, 25.24], [2.89, 9.27, 25.28], [1.24, 5.02, 26.47], [3.59, 2.46, 26.71], [4.02, 7.55, 26.61], [1.25, 10.13, 26.94], [4.7, 4.19, 28.05], [2.92, 5.89, 28.05], [0.27, 8.53, 28.37], [2.21, 1.51, 28.43], [9.83, 1.58, 7.14], [7.99, 8.61, 7.14], [5.49, 5.96, 7.42], [7.24, 4.23, 7.42], [8.91, 10.19, 8.63], [6.61, 7.64, 8.82], [6.12, 2.56, 8.82], [8.91, 5.1, 9.02], [5.5, 9.31, 10.22], [7.24, 0.88, 10.22], [9.81, 3.49, 10.5], [8.02, 6.7, 10.5], [5.46, 6.69, 13.12], [7.27, 3.5, 13.12], [9.78, 0.87, 13.36], [8.04, 9.32, 13.36], [6.36, 5.09, 14.61], [8.69, 2.55, 14.78], [9.13, 7.64, 14.78], [6.36, 0.0, 14.96], [9.78, 4.22, 16.21], [8.04, 5.97, 16.21], [5.46, 8.6, 16.44], [7.27, 1.59, 16.44], [9.82, 1.59, 19.04], [8.0, 8.6, 19.04], [5.49, 5.97, 19.28], [7.24, 4.22, 19.28], [8.91, 0.0, 20.53], [6.59, 7.64, 20.7], [6.14, 2.55, 20.7], [8.91, 5.09, 20.88], [5.49, 9.32, 22.13], [7.24, 0.87, 22.13], [9.82, 3.5, 22.36], [8.0, 6.69, 22.36], [5.37, 6.6, 24.9], [7.27, 3.44, 24.94], [9.82, 0.85, 25.29], [8.08, 9.3, 25.21], [6.33, 5.04, 26.39], [8.64, 2.52, 26.65], [9.12, 7.59, 26.62], [6.35, 10.11, 26.78], [9.73, 4.2, 28.08], [7.97, 5.93, 28.01], [5.51, 8.44, 28.23], [7.19, 1.55, 28.27], [7.12, 1.12, 40.76], [3.77, 2.82, 40.91], [0.71, 1.12, 40.38], [9.02, 2.82, 39.94], [5.66, 2.82, 39.22], [3.2, 1.11, 39.06], [10.05, 1.12, 37.89], [8.13, 2.82, 37.62], [5.11, 1.12, 37.4], [1.92, 2.81, 37.26], [9.94, 1.13, 34.91], [6.73, 2.81, 34.73], [3.68, 1.11, 34.59], [1.78, 2.82, 34.29], [8.71, 3.07, 33.17], [6.03, 0.99, 33.03], [2.78, 1.13, 32.23], [0.92, 2.85, 31.8], [8.05, 1.13, 31.53], [4.7, 2.8, 31.44], [7.12, 4.51, 40.76], [3.77, 6.21, 40.91], [0.71, 4.52, 40.38], [9.02, 6.22, 39.94], [5.66, 6.21, 39.22], [3.2, 4.51, 39.06], [10.05, 4.51, 37.89], [8.13, 6.21, 37.62], [5.11, 4.51, 37.4], [1.92, 6.21, 37.26], [9.94, 4.54, 34.96], [6.71, 6.24, 34.84], [3.71, 4.52, 34.59], [1.79, 6.22, 34.27], [8.66, 6.18, 33.18], [6.07, 4.61, 33.02], [2.83, 4.53, 32.22], [0.92, 6.21, 31.78], [7.91, 4.54, 31.28], [4.71, 6.23, 31.35], [7.12, 7.91, 40.76], [3.77, 9.61, 40.91], [0.71, 7.91, 40.38], [9.02, 9.61, 39.94], [5.66, 9.61, 39.22], [3.2, 7.91, 39.06], [10.05, 7.91, 37.89], [8.13, 9.61, 37.62], [5.11, 7.91, 37.4], [1.92, 9.61, 37.26], [9.92, 7.9, 34.95], [6.74, 9.57, 34.82], [3.7, 7.91, 34.59], [1.76, 9.6, 34.29], [8.65, 9.4, 33.14], [6.07, 7.9, 32.99], [2.8, 7.9, 32.23], [0.9, 9.59, 31.81], [7.95, 7.86, 31.26], [4.69, 9.62, 31.41]], "largest_force_eV_per_A": 0.073}, "run_times": ["structure search with the learned potential PET-MAD and D3 (156 atoms): 339 s on 16 vCPUs (Intel Xeon).", "r²SCAN+rVV10 potentials and edges of a bulk crystal in our DFT code (24 atoms): 32 s on 16 vCPUs (Intel Xeon).", "HSE06 band edges of a bulk crystal in our DFT code (24 atoms): 33 s on 60 vCPUs (Intel Xeon).", "r²SCAN+rVV10 relaxation of a slab in our DFT code, 3 runs (60 to 156 atoms): 68 to 1,179 s each on 16 vCPUs (AMD EPYC, Intel Xeon).", "r²SCAN+rVV10 single point of a slab in our DFT code (156 atoms): 383 s on 60 vCPUs (Intel Xeon).", "r²SCAN+rVV10 single point of a slab in our DFT code, 2 runs (60 to 96 atoms): 103 to 283 s each on 16 vCPUs (Intel Xeon)."]}